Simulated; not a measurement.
{"material": "P-6m2 WC(10-10) on Fm-3m PbSe(100)", "family": "metals on semiconductors and insulators", "design": {"substrate": "PbSe", "film": "WC", "fit": 1}, "method": "One abrupt interface between two stoichiometric slabs in vacuum, at 0 K, with the film strained to the substrate. Indices are on the axes of each space group's standard setting. Each crystal was relaxed beforehand in r²SCAN+rVV10 in VASP. The learned potential PET-MAD ranked its faces and endings, and with D3 chose the arrangement, and but for magnetic metals and some other magnets set the film's thinning and inner displacements and each slab's far face, which DFT holds as they are. r²SCAN+rVV10 in our DFT code (PAW, 480 eV, dipole correction) relaxed up to 6 Å on each side of the interface, and the same atoms of each slab alone, for up to three pairs of endings. The values are those of the pair with the highest work of separation less the cost of its two cuts, which is the potential's less what the bare slabs gain in DFT. Band edges are those of the unstrained bulk crystals in HSE06, plus any spin–orbit shift, lined up by the atoms' potentials in each slab's middle, and followed to the interface along any field there. The spin–orbit shifts of PbSe are HSE06's own, on that build. They're how far the whole zone's edges move, against the mean potential, when the coupling is turned on.", "check_against_measurements": {"summary": "The barriers were compared with published measurements on 249 pairs, whatever face was measured and with a pair's two barriers related by its measured gap, and were 0.45 eV off for electrons and 0.53 for holes (root mean square), with the largest misses on wide gaps. Their differences between two substrates under one metal beat predicting none, though for electrons only narrowly without the gaps of over 5 eV, but those between two metals on one substrate didn't: they were 0.44 eV off against 0.38, though 70% of those measured at 0.2 eV or more had the right sign. The works were compared with those of 62 pairs, mostly from liquid drops on ceramics or glass and then raised by 28% (the median by which the solid metals' calculated surface energies exceed their liquids' measured surface tensions), and were 0.76 J/m² too high on average, most of all on nitrides, SiC and diamond, and their differences were worse than predicting none (1.04 against 0.54 J/m²). The dipole is unchecked. Where two metals' barriers were calculated to differ by 0.65 eV or more, the measured difference was typically a third of that, so a ranking of metals is the calculation's, and may not hold in real contacts. The 25 electron barriers that were calculated at 0.6 eV or less, with 1.5 eV or more for holes, were 0.5 eV too low on average. About a fifth of the library was added after this comparison: most of its magnets, ordered alloys and semimetals, every crystal of over 24 atoms, and those with Pr, Nd or a noble gas. Eleven electron barriers with those metals, seven of them Cr's, were then 0.77 eV off, or 0.43 without Cr on BN, which was 2.2 eV too low. Three more were stopped unfinished.", "properties": {"electron barrier": {"bar": "missed, with an error in a change of substrate of 0.63 eV, against a bar of 0.40 and 1.31 for predicting no change", "least_change_taken_as_resolved": "0.65 eV"}, "hole barrier": {"bar": "missed, with an error in a change of substrate of 0.80 eV, against a bar of 0.40 and 1.71 for predicting no change", "least_change_taken_as_resolved": "0.8 eV"}}, "failed": {"a barrier's change between two metals on one substrate": "an error of 0.44 eV, against a bar of 0.40 and 0.38 for predicting no change", "work of separation": "an error in a change of 1.04 J/m², against a bar of 0.45 and 0.54 for predicting no change"}}, "known_limit": "Against measurements of liquid metals on crystals with a gap, this method's works of separation did worse than predicting no change. They are those of ideal, clean faces, and can be many times the measured ones, above all on diamond, SiC and nitrides. Our DFT code often warns that a k-mesh, which is shifted off Γ, lacks the crystal's symmetry. For 107 bulk crystals with that warning, the HSE06 gaps were within 0.1 eV of VASP's. Its effect on the slabs is untested.", "warnings": ["Nothing tests how far the two crystals would react in time, or whether this interface could be grown. Other faces, endings or oxygen contents can give very different values."], "caution": "Some of these results are doubtful; see the notes after them.", "substrate": {"formula": "PbSe", "space_group": "Fm-3m", "lattice_lengths_A": [6.145, 6.145, 6.145], "face": "(100)", "cells_in_the_ending": 1, "outer_planes_before_relaxing": "PbSe, PbSe at 3.1 Å", "on_the_relaxed_bare_face": "each element's outermost atom lies at a depth of 0.0 Å for Se and 0.0 Å for Pb", "hse06_gap_eV": 0.15, "r2scan_rvv10_gap_without_spin_orbit_coupling_eV": 0.57, "spin_orbit_coupling_included": true, "bare_ionisation_energy_eV": 4.46, "bare_electron_affinity_eV": 4.3}, "film": {"formula": "WC", "space_group": "P-6m2", "lattice_lengths_A": [2.905, 2.905, 2.833], "face": "(10-10)", "cells_in_the_ending": 1, "outer_planes_before_relaxing": "C, W at 0.8 Å, C at 2.5 Å", "on_the_relaxed_bare_face": "each element's outermost atom lies at a depth of 0.0 Å for C and 0.6 Å for W", "note": "The lattice lengths are the unstrained crystal's, and the bare levels the strained film's.", "bare_work_function_eV": 5.43}, "fit": "9 cells of WC(10-10) on 4 of PbSe(100), with [1-210] along [011], in 75.5 Å² and 154 atoms; the film is strained by +2.3% and −0.3% in the plane and −0.6% along its normal", "values": {"electron_barrier_eV": 0.02, "hole_barrier_eV": 0.13, "work_of_separation_J_per_m2": 1.06, "shortest_distance_across_A": 1.97, "interface_dipole_eV": 1.1}, "standard_errors": {"electron_barrier_eV": 0.2, "hole_barrier_eV": 0.2, "interface_dipole_eV": 0.2}, "definitions": {"electron_barrier_eV": "The substrate's conduction edge less the Fermi level.", "hole_barrier_eV": "The Fermi level less the substrate's valence edge.", "work_of_separation_J_per_m2": "The energy to part the interface into two relaxed slabs, with the film still strained.", "shortest_distance_across_A": "The shortest distance between an atom of the substrate and one of the film.", "interface_dipole_eV": "How far joining raises the film's levels against the substrate's, from where a common vacuum level puts them.", "standard_errors": "Rough allowances for tied endings, a field in a slab, charge in r²SCAN's bands or a semimetal's gap on the k-mesh. They aren't statistical, and leave out the method's own error."}, "search": ["the learned potential PET-MAD, with D3's dispersion, relaxed 32 placings, and has a work of separation of 0.75 J/m² for this one", "PbSe ends, before relaxing and in one cell of its face, in PbSe, PbSe at 3.1 Å", "WC ends, before relaxing and in one cell of its face, in C, W at 0.8 Å, C at 2.5 Å"], "other_endings": [], "bonding": "shortest distance across 1.97 Å (C–Se, the film's atom first); contacts within 1.17 times their covalent radii and 0.7 Å of both atoms' shortest: C–Se 2.6 per nm² at 1.97 Å, C–Pb 2.6 per nm² at 2.48 Å, W–Pb 2.6 per nm² at 3.34 Å", "structure": {"cell_A": [[8.69, 0.0, 0.0], [0.0, 8.69, 0.0], [0.0, 0.0, 48.0]], "symbols": "Pb Se Pb Se Pb Se Pb Se Pb Se Pb Se Pb Se Pb Se Pb Se Pb Se Pb Se Pb Se Pb Se Pb Se Pb Se Pb Se Pb Se Pb Se Pb Se Pb Se Pb Se Pb Se Pb Se Pb Se Pb Se Pb Se Pb Se Pb Se Pb Se Pb Se Pb Se Pb Se W C W C W C W C W C W C W C W C W C W C W C W C W C W C W C W C W C W C W C W C W C W C W C W C W C W C W C W C W C W C W C W C W C W C W C W C W C W C W C W C W C W C W C W C W C", "substrate_atoms": 64, "positions_from_the_learned_potential_A": [[2.17, 2.17, 6.57], [8.69, 8.68, 6.55], [8.69, 8.69, 9.45], [2.17, 2.17, 9.45], [2.17, 2.17, 12.66], [0.0, 0.0, 12.66], [0.0, 0.0, 15.73], [2.17, 2.17, 15.73], [2.17, 2.17, 18.8], [0.0, 0.0, 18.8], [0.0, 0.0, 21.87], [2.17, 2.17, 21.87], [2.14, 2.17, 24.86], [8.69, 0.03, 24.9], [8.65, 8.43, 28.46], [1.9, 2.18, 28.78], [2.17, 6.52, 6.57], [8.69, 4.34, 6.55], [8.69, 4.34, 9.45], [2.17, 6.51, 9.45], [2.17, 6.52, 12.66], [0.0, 4.35, 12.66], [0.0, 4.35, 15.73], [2.17, 6.52, 15.73], [2.17, 6.52, 18.8], [0.0, 4.35, 18.8], [0.0, 4.35, 21.87], [2.17, 6.52, 21.87], [2.18, 6.52, 24.95], [8.69, 4.32, 24.9], [8.66, 4.59, 28.45], [2.28, 6.51, 27.8], [6.51, 2.17, 6.57], [4.34, 8.68, 6.55], [4.34, 8.69, 9.45], [6.51, 2.17, 9.45], [6.52, 2.17, 12.66], [4.35, 0.0, 12.66], [4.35, 0.0, 15.73], [6.52, 2.17, 15.73], [6.52, 2.17, 18.8], [4.35, 0.0, 18.8], [4.35, 0.0, 21.87], [6.52, 2.17, 21.87], [6.54, 2.17, 24.86], [4.34, 0.03, 24.84], [4.31, 8.55, 28.4], [6.73, 2.17, 28.77], [6.51, 6.52, 6.57], [4.34, 4.34, 6.55], [4.34, 4.34, 9.45], [6.51, 6.51, 9.45], [6.52, 6.52, 12.66], [4.35, 4.35, 12.66], [4.35, 4.35, 15.73], [6.52, 6.52, 15.73], [6.52, 6.52, 18.8], [4.35, 4.35, 18.8], [4.35, 4.35, 21.87], [6.52, 6.52, 21.87], [6.49, 6.52, 24.95], [4.34, 4.32, 24.85], [4.32, 4.48, 28.39], [6.35, 6.52, 27.79], [2.85, 0.72, 41.45], [4.29, 7.96, 40.74], [4.3, 0.72, 39.04], [2.85, 7.96, 38.19], [2.85, 0.72, 36.52], [4.3, 7.96, 35.69], [4.3, 0.72, 34.02], [2.85, 7.95, 33.18], [2.87, 0.7, 31.51], [4.31, 7.95, 30.78], [5.74, 0.72, 41.45], [7.19, 7.96, 40.74], [7.2, 0.72, 39.04], [5.75, 7.96, 38.19], [5.75, 0.72, 36.52], [7.2, 7.96, 35.69], [7.2, 0.72, 34.02], [5.75, 7.95, 33.18], [5.74, 0.7, 31.51], [7.22, 7.97, 30.86], [8.64, 0.72, 41.45], [1.4, 7.96, 40.74], [1.4, 0.72, 39.04], [8.64, 7.96, 38.19], [8.64, 0.72, 36.52], [1.41, 7.96, 35.69], [1.41, 0.72, 34.02], [8.65, 7.96, 33.22], [8.65, 0.67, 31.51], [1.39, 7.97, 30.86], [2.85, 6.51, 41.45], [4.29, 5.06, 40.74], [4.3, 6.51, 39.04], [2.85, 5.06, 38.19], [2.85, 6.51, 36.52], [4.3, 5.06, 35.69], [4.3, 6.51, 34.01], [2.85, 5.06, 33.18], [2.84, 6.51, 31.47], [4.31, 5.06, 30.78], [5.74, 6.51, 41.45], [7.19, 5.06, 40.74], [7.2, 6.51, 39.04], [5.75, 5.06, 38.19], [5.75, 6.51, 36.52], [7.2, 5.06, 35.69], [7.2, 6.51, 34.02], [5.75, 5.06, 33.18], [5.77, 6.51, 31.47], [7.22, 5.04, 30.86], [8.64, 6.51, 41.45], [1.4, 5.06, 40.74], [1.4, 6.51, 39.04], [8.64, 5.06, 38.19], [8.64, 6.51, 36.52], [1.41, 5.06, 35.69], [1.41, 6.51, 34.02], [8.65, 5.06, 33.21], [8.65, 6.51, 31.52], [1.39, 5.04, 30.86], [2.85, 3.61, 41.45], [4.29, 2.16, 40.74], [4.3, 3.62, 39.04], [2.85, 2.16, 38.19], [2.85, 3.61, 36.52], [4.3, 2.16, 35.69], [4.3, 3.61, 34.02], [2.85, 2.16, 33.2], [2.87, 3.63, 31.5], [4.31, 2.16, 30.95], [5.74, 3.61, 41.45], [7.19, 2.16, 40.74], [7.2, 3.62, 39.04], [5.75, 2.16, 38.19], [5.75, 3.61, 36.52], [7.2, 2.16, 35.69], [7.2, 3.61, 34.02], [5.76, 2.16, 33.2], [5.74, 3.63, 31.51], [7.19, 2.16, 30.71], [8.64, 3.61, 41.45], [1.4, 2.16, 40.74], [1.4, 3.62, 39.04], [8.64, 2.16, 38.19], [8.64, 3.61, 36.52], [1.41, 2.16, 35.69], [1.41, 3.61, 34.02], [8.65, 2.16, 33.18], [8.65, 3.66, 31.51], [1.42, 2.16, 30.71]], "relaxed_positions_A": [[2.17, 2.17, 6.57], [8.69, 8.68, 6.55], [8.69, 8.69, 9.45], [2.17, 2.17, 9.45], [2.17, 2.17, 12.66], [0.0, 0.0, 12.66], [0.0, 0.0, 15.73], [2.17, 2.17, 15.73], [2.17, 2.17, 18.8], [0.0, 0.0, 18.8], [0.0, 0.0, 21.87], [2.17, 2.17, 21.87], [2.17, 2.17, 24.82], [8.68, 0.03, 25.0], [8.67, 8.47, 28.25], [1.93, 2.17, 28.79], [2.17, 6.52, 6.57], [8.69, 4.34, 6.55], [8.69, 4.34, 9.45], [2.17, 6.51, 9.45], [2.17, 6.52, 12.66], [0.0, 4.35, 12.66], [0.0, 4.35, 15.73], [2.17, 6.52, 15.73], [2.17, 6.52, 18.8], [0.0, 4.35, 18.8], [0.0, 4.35, 21.87], [2.17, 6.52, 21.87], [2.19, 6.52, 24.93], [8.68, 4.32, 25.0], [8.67, 4.56, 28.26], [2.25, 6.51, 27.84], [6.51, 2.17, 6.57], [4.34, 8.68, 6.55], [4.34, 8.69, 9.45], [6.51, 2.17, 9.45], [6.52, 2.17, 12.66], [4.35, 0.0, 12.66], [4.35, 0.0, 15.73], [6.52, 2.17, 15.73], [6.52, 2.17, 18.8], [4.35, 0.0, 18.8], [4.35, 0.0, 21.87], [6.52, 2.17, 21.87], [6.51, 2.17, 24.82], [4.34, 0.03, 24.89], [4.32, 8.57, 28.34], [6.7, 2.17, 28.78], [6.51, 6.52, 6.57], [4.34, 4.34, 6.55], [4.34, 4.34, 9.45], [6.51, 6.51, 9.45], [6.52, 6.52, 12.66], [4.35, 4.35, 12.66], [4.35, 4.35, 15.73], [6.52, 6.52, 15.73], [6.52, 6.52, 18.8], [4.35, 4.35, 18.8], [4.35, 4.35, 21.87], [6.52, 6.52, 21.87], [6.48, 6.52, 24.93], [4.34, 4.32, 24.88], [4.32, 4.46, 28.34], [6.39, 6.51, 27.84], [2.85, 0.72, 41.41], [4.3, 7.96, 40.69], [4.3, 0.72, 38.99], [2.85, 7.96, 38.14], [2.86, 0.72, 36.48], [4.31, 7.96, 35.65], [4.31, 0.71, 33.97], [2.86, 7.95, 33.14], [2.86, 0.7, 31.47], [4.31, 7.98, 30.75], [5.75, 0.72, 41.41], [7.2, 7.96, 40.69], [7.2, 0.72, 38.99], [5.75, 7.96, 38.14], [5.75, 0.72, 36.48], [7.2, 7.96, 35.65], [7.2, 0.72, 33.97], [5.75, 7.95, 33.14], [5.75, 0.7, 31.47], [7.22, 7.97, 30.84], [8.64, 0.72, 41.41], [1.4, 7.96, 40.69], [1.41, 0.72, 38.99], [8.65, 7.96, 38.14], [8.65, 0.72, 36.48], [1.41, 7.96, 35.65], [1.41, 0.72, 33.97], [8.65, 7.96, 33.16], [8.65, 0.68, 31.46], [1.39, 7.97, 30.84], [2.85, 6.51, 41.41], [4.3, 5.06, 40.69], [4.3, 6.51, 38.99], [2.85, 5.06, 38.14], [2.86, 6.51, 36.48], [4.31, 5.06, 35.65], [4.31, 6.51, 33.96], [2.86, 5.07, 33.14], [2.84, 6.51, 31.42], [4.31, 5.04, 30.75], [5.75, 6.51, 41.41], [7.2, 5.06, 40.69], [7.2, 6.51, 38.99], [5.75, 5.06, 38.14], [5.75, 6.51, 36.48], [7.2, 5.06, 35.65], [7.2, 6.51, 33.98], [5.75, 5.07, 33.14], [5.77, 6.51, 31.42], [7.22, 5.04, 30.84], [8.64, 6.51, 41.41], [1.4, 5.06, 40.69], [1.41, 6.51, 38.99], [8.65, 5.06, 38.14], [8.65, 6.51, 36.48], [1.41, 5.06, 35.65], [1.42, 6.51, 33.98], [8.65, 5.06, 33.16], [8.65, 6.51, 31.5], [1.39, 5.04, 30.84], [2.85, 3.61, 41.41], [4.3, 2.16, 40.69], [4.3, 3.61, 38.99], [2.85, 2.16, 38.14], [2.86, 3.61, 36.48], [4.31, 2.16, 35.65], [4.31, 3.62, 33.97], [2.85, 2.16, 33.15], [2.86, 3.63, 31.47], [4.31, 2.16, 30.91], [5.75, 3.61, 41.41], [7.2, 2.16, 40.69], [7.2, 3.61, 38.99], [5.75, 2.16, 38.14], [5.75, 3.61, 36.48], [7.2, 2.16, 35.65], [7.2, 3.61, 33.97], [5.76, 2.16, 33.15], [5.75, 3.63, 31.47], [7.18, 2.16, 30.69], [8.64, 3.61, 41.41], [1.4, 2.16, 40.69], [1.41, 3.61, 38.99], [8.65, 2.16, 38.14], [8.65, 3.61, 36.48], [1.41, 2.16, 35.65], [1.41, 3.61, 33.97], [8.65, 2.16, 33.12], [8.65, 3.64, 31.46], [1.43, 2.16, 30.69]], "largest_force_eV_per_A": 0.047}, "notes_on_the_results": {"warnings": ["Spin–orbit coupling may close or invert PbSe's gap, so its edges may be out by a few tenths of an eV.", "The Fermi level has reached r²SCAN's own valence band, whose carriers hold it back, so the barriers are less sure. The edges are read just behind the relaxed atoms.", "The comparison with measurements had no search of the whole zone, and took every spin–orbit shift from r²SCAN, so it doesn't test how the edges of PbSe are found here."]}, "run_times": ["structure search with the learned potential PET-MAD and D3 (154 atoms): 213 s on 16 vCPUs (AMD EPYC).", "r²SCAN+rVV10 potentials and edges of a bulk crystal in our DFT code (2 atoms): 4 s on 16 vCPUs (AMD EPYC).", "HSE06 band edges of a bulk crystal in our DFT code (2 atoms): 6 s on 16 vCPUs (AMD EPYC).", "r²SCAN+rVV10 relaxation of a slab in our DFT code, 3 runs (64 to 154 atoms): 78 to 455 s each on 16 vCPUs (Intel Xeon).", "r²SCAN+rVV10 single point of a slab in our DFT code, 3 runs (64 to 154 atoms): 47 to 657 s each on 16 vCPUs (AMD EPYC, Intel Xeon).", "HSE06 band edges of PbSe, at listed points and over the zone, in our DFT code (2 atoms): 9 s on 16 vCPUs (Intel Xeon).", "HSE06 band edges of PbSe over the zone, without and with spin–orbit coupling, each started from r²SCAN, in our DFT code (2 atoms): 41 s on 16 vCPUs (Intel Xeon)."]}